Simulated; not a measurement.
{"formula": "La3AgO", "space_group": "Pnma", "property": "plasma frequency and Fermi velocity", "method": {"name": "r²SCAN+rVV10", "program": "The DFT code and BoltzTraP2 26.3.1", "known_error": "In our tests on 28 metals, its plasma frequencies missed the measured ones by 13% in the median and were mostly too high, most of all in the magnets Fe and FeSn, at 1.7 and 2.6 times the measured."}, "notes": ["BoltzTraP2 interpolated the bands from 525 irreducible k-points. The sums over the Fermi surface are at 300 K, without spin–orbit coupling. The plasma frequency is Drude's, unscreened. All electrons are taken to have one mean free path λ, which isn't calculated. Correlations that make electrons heavier are left out."], "caution": "The crystal's structure or ground state is in some doubt; see the notes after the results.", "structure": {"cell": {"a": 7.306, "b": 10.206, "c": 6.81}, "sites": [["La", "4c", 0.0156, 0.25, 0.1026], ["La", "8d", 0.2088, 0.0445, 0.7007], ["Ag", "4c", 0.4344, 0.25, 0.9543], ["O", "4a", 0, 0, 0]], "relaxed_in": "r²SCAN+rVV10", "starting_structure": "a guess, made by putting other elements into another crystal's structure, and relaxing or resizing it with learned potentials"}, "values": {"plasma_frequency_eV": 2.0, "rms_fermi_velocity_1e5_m_per_s": 2.47, "resistivity_times_mean_free_path_1e-16_ohm_m2": 32.1, "lowest_plasma_frequency_eV": 1.83, "highest_plasma_frequency_eV": 2.17, "resistivity_times_mean_free_path_along_best_axis_1e-16_ohm_m2": 28.0, "resistivity_times_mean_free_path_along_worst_axis_1e-16_ohm_m2": 37.0}, "ground_state": {"method": "r²SCAN+rVV10", "program": "dft", "energy_above_hull_meV_per_atom": 20, "magnetic_order": "none"}, "notes_on_the_results": {"notes": ["The plasma frequency is 2.17 eV along a, 2.00 along c and 1.83 along b, with a root mean square of 2.00. On their own k-mesh, these sums have 0.64 states per eV and atom at the Fermi level.", "The resistivity times λ is 28.0 × 10⁻¹⁶ Ω m² along a, 32.7 along c and 37.0 along b, with a harmonic mean of 32.1.", "The remaining notes are on the crystal's structure and ground state.", "Learned potentials relaxed some other structures of this formula and put them higher, and DFT didn't calculate them, so one may still be lower."]}, "run_times": {"this_property": ["r²SCAN+rVV10 single point with band energies, 7 runs (20 atoms, 96 k-points): from 28 s (bands at 36 k-points) to 3.7 min (bands at 525 k-points) on 16 vCPUs, summing to 11 min.", "BoltzTraP2, band interpolation and Boltzmann transport, 4 runs (20 atoms, 14 bands): from 3 s (36 irreducible k-points) to 5 s (216 irreducible k-points) on 4 vCPUs (Intel Xeon), summing to 15 s.", "Together these used 3.0 vCPU-hours."]}}